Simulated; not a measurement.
{"title": "B dissolved in TiAl₃, between its sites and at its vacancies", "series": ["B in intermetallic compounds, at vacancies", "B in intermetallic compounds, between the sites", "Light impurities in TiAl₃, at Al vacancies", "Light impurities in TiAl₃, at Ti vacancies", "Light impurities in TiAl₃, between the sites"], "method": "Plane-wave PAW DFT in VASP 6.6.1, in a neutral periodic cell of the ideal crystal, of fixed size, with no spin–orbit coupling. The supercells have no spin, though PBEsol tested the guest's main structures for a moment. The learned potentials PET-MAD-S 1.6 and PET-OMat-S 1.0 proposed structures and shaped the optimiser's steps, and give none of the values. r²SCAN relaxed them with quicker settings: a coarse 2×2×2 k-mesh, a smearing of 0.2 eV, a cutoff of 400 eV, and softer PAW datasets, some with fewer semicore shells. Those also gave the guest's force constants, by central differences with the host held still. Its final energies are single points at 500 eV, with the recommended or harder datasets, on a 5×5×4 mesh in the coarse mesh's density (Harris's energy), extrapolated from a smearing of 0.1 eV to none. For those each structure was given any symmetry that it had within 0.1 Å, and stretched to those datasets' lattice, which was relaxed at 800 eV. r²SCAN+rVV10, PBEsol and RPBE gave single points at those structures on the coarse mesh, stretched to each one's own lattice (for r²SCAN+rVV10 only to first order, by the pressure), and take r²SCAN's correction for the mesh and its force constants. Each relaxed its own gases and elements.", "search": "Each potential relaxed the guest from starts all over the crystal and within 2.8 Å of each vacancy, and shook the lowest forms. Forms with a neighbour of another element in the vacancy, and the guest at that neighbour's site, were also sought. r²SCAN screened the unlike low ones by single points, and relaxed the likeliest. A lower form can be missed, and the guest meets no other defect or guest. Twenty random cases were searched again, harder and from another seed but with the same potentials. They gave no lower interstitial, and one trap that was 0.04 eV lower. ", "definitions": "A solution energy is that of putting one guest atom in the crystal, in the lowest form found, and is positive where that costs energy. It's static unless it has the zero-point energies, of the guest and the gas alone. At a vacancy the guest may take the empty site or lie beside it, and the removed atom joins its own pure element (face-centred cubic Al; hexagonal close-packed Ti), so those energies are lower in a crystal that is poor in that element, and the sites are not for one equilibrium. A binding energy is that gained when an interstitial guest meets a vacancy that is already there. A solubility is the guests per host atom in equilibrium with 1 bar of each named gas, for an ideal gas and guests that don't meet. Above about −2 it only says how far the guest's activity must fall for the solution to be dilute, and any compound that the guest forms with the host would cap it. Values at a temperature count the guest's own harmonic vibrations and its equivalent places, but not the host's vibrations, expansion, melting or changes of phase, which can be worth a decade or two. A relaxation volume is the defect's swelling of the crystal at a fixed shape: the rise in the cell's pressure times its volume, over the bulk modulus for an even scaling of the perfect crystal. A free crystal's can differ much where the crystal is anisotropic or its atoms shift under pressure, and a small one even in sign. The strain energy is roughly what the even swelling would release, and hasn't been taken off.", "known_errors": "We found no sound measurement for this sort of guest and host, so these values are unchecked. In tests, a still finer mesh moved solution and binding energies by up to 0.07 eV (6%) in eight cases, harder datasets at 600 eV by up to 0.04 eV (1%) in six, and a self-consistent density moved five solution energies by up to 0.03 eV (1%). Seventeen metals' vacancies were within 3% of a second program's. The fine mesh's own correction can be 0.6 eV (20 to 60%), so the other methods, which borrow it, aren't wholly independent. The cell's size wasn't tested. Relaxation volumes come from the coarse mesh, and were up to 12% off for five interstitials, and probably about 20% for copper's vacancy, though one doubtful test gave 50%.", "host": {"name": "TiAl₃", "structure": "TiAl₃ type", "space_group": "I4/mmm (139)", "r²SCAN lattice constants, Å": [3.824, 3.824, 8.559], "r²SCAN bulk modulus, under a uniform stretch with no relaxation, GPa": 115, "supercell": "108 sites, about 11 Å or more from their images", "formation energy, eV per atom": {"r²SCAN": -0.44, "r²SCAN+rVV10": -0.44, "PBEsol": -0.4, "RPBE": -0.39}, "r²SCAN mean Bader charges, e": {"Ti": 0.91, "Al": -0.31}}, "forms": {"as an interstitial": {"solution energy, eV": {"from α-rhombohedral B": {"static": {"r²SCAN": 0.93, "r²SCAN+rVV10": 0.93, "PBEsol": 0.95, "RPBE": 0.91}}, "from B₂H₆, leaving H₂": {"static": {"r²SCAN": 1.06, "r²SCAN+rVV10": 0.96, "PBEsol": 1.01, "RPBE": 1.05}, "with zero-point energies": {"r²SCAN": 0.71, "r²SCAN+rVV10": 0.61, "PBEsol": 0.7, "RPBE": 0.74}}}, "agreement": "r²SCAN, r²SCAN+rVV10, PBEsol and RPBE put the static solution energy from α-rhombohedral B from 0.91 to 0.95 eV, a spread of 4% of r²SCAN's value.", "log₁₀ of the solubility in this form": {"under B₂H₆ and H₂": {"100 °C": {"r²SCAN": -6.5, "r²SCAN+rVV10": -5.2, "PBEsol": -6.3, "RPBE": -7.0}, "400 °C": {"r²SCAN": -1.3, "r²SCAN+rVV10": -0.6, "PBEsol": -1.2, "RPBE": -1.7}, "800 °C": {"r²SCAN": 1.3, "r²SCAN+rVV10": 1.7, "PBEsol": 1.3, "RPBE": 1.0}}}, "r²SCAN's lowest form": {"form": "The guest lies 1.46 Å from the nearest site, which is one of Al.", "guest's nearest atoms' distances, Å": {"Al": [2.11, 2.16, 2.16, 2.16, 2.16], "Ti": [2.74]}, "guest's Bader charge, e": -3.23, "guest's Bader volume, Å³": 21.3, "quanta of the guest's vibrations, meV": [62, 62, 62], "relaxation volume, Å³": 3.5, "strain energy of the fixed cell, eV": 0.0, "atoms around the guest (x y z from it, Å)": "Al 0.00 0.00 -2.11; Al -2.03 0.00 0.73; Al 2.03 0.00 0.73; Al 0.00 2.03 0.73; Al 0.00 -2.03 0.73; Ti 0.00 0.00 2.74; Ti 1.85 -1.85 -1.44; Ti -1.85 -1.85 -1.44; Ti 1.85 1.85 -1.44; Ti -1.85 1.85 -1.44"}, "other low forms": [{"static energy over that form, eV": {"r²SCAN": 0.03, "r²SCAN+rVV10": 0.05, "PBEsol": -0.06, "RPBE": -0.1}, "in r²SCAN": {"form": "The guest lies 1.91 Å from the nearest site, which is one of Ti.", "guest's nearest atoms' distances, Å": {"Al": [2.03, 2.03, 2.17, 2.17], "Ti": [2.07, 2.07]}, "guest's Bader charge, e": -3.1, "guest's Bader volume, Å³": 18.8, "quanta of the guest's vibrations, meV": [65, 87, 93], "relaxation volume, Å³": 9.2, "strain energy of the fixed cell, eV": 0.02, "atoms around the guest (x y z from it, Å)": "Al 0.00 2.03 0.00; Al 0.00 -2.03 0.00; Ti 2.07 0.00 0.00; Ti -2.07 0.00 0.00; Al 0.00 0.00 -2.17; Al 0.00 0.00 2.17; Al 1.96 1.92 -2.15; Al -1.96 1.92 -2.15; Al 1.96 -1.92 -2.15; Al -1.96 -1.92 -2.15; Al -1.96 1.92 2.15; Al 1.96 1.92 2.15; Al -1.96 -1.92 2.15; Al 1.96 -1.92 2.15"}}]}, "at the Al vacancy": {"site": "Al has 2 kinds of site, and its lowest vacancy found is on the Wyckoff site 2b with or without the guest.", "lone vacancy's formation energy, eV": {"r²SCAN": 2.55, "r²SCAN+rVV10": 2.61, "PBEsol": 2.56, "RPBE": 2.29}, "solution energy, with the making of the vacancy, eV": {"from α-rhombohedral B": {"static": {"r²SCAN": 1.73, "r²SCAN+rVV10": 1.7, "PBEsol": 1.65, "RPBE": 1.66}}, "from B₂H₆, leaving H₂": {"static": {"r²SCAN": 1.85, "r²SCAN+rVV10": 1.74, "PBEsol": 1.71, "RPBE": 1.8}, "with zero-point energies": {"r²SCAN": 1.46, "r²SCAN+rVV10": 1.34, "PBEsol": 1.32, "RPBE": 1.41}}}, "binding energy, eV": {"static": {"r²SCAN": 1.76, "r²SCAN+rVV10": 1.84, "PBEsol": 1.86, "RPBE": 1.54}, "with zero-point energies": {"r²SCAN": 1.8, "r²SCAN+rVV10": 1.89, "PBEsol": 1.94, "RPBE": 1.61}}, "agreement": "r²SCAN, r²SCAN+rVV10, PBEsol and RPBE put the static binding energy from 1.54 to 1.86 eV, a spread of 18% of r²SCAN's value.", "log₁₀ of the vacancies per host atom that would trap half of the guests": {"100 °C": {"r²SCAN": -25.2, "r²SCAN+rVV10": -26.4, "PBEsol": -27.0, "RPBE": -22.7}, "400 °C": {"r²SCAN": -14.5, "r²SCAN+rVV10": -15.2, "PBEsol": -15.5, "RPBE": -13.2}, "800 °C": {"r²SCAN": -9.5, "r²SCAN+rVV10": -10.0, "PBEsol": -10.2, "RPBE": -8.8}}, "in r²SCAN": {"form": "The guest is on a site of Al, 0.0 Å from its centre.", "guest's nearest atoms' distances, Å": {"Ti": [2.48, 2.48, 2.48, 2.48], "Al": [2.87, 2.87, 2.87, 2.87, 2.87, 2.87, 2.87, 2.87]}, "guest's Bader charge, e": -1.28, "guest's Bader volume, Å³": 15.8, "quanta of the guest's vibrations, meV": [13, 39, 39], "relaxation volume, Å³": -10.0, "strain energy of the fixed cell, eV": 0.02, "atoms around the guest (x y z from it, Å)": "Ti 1.76 -1.76 0.00; Ti -1.76 -1.76 0.00; Ti 1.76 1.76 0.00; Ti -1.76 1.76 0.00; Al 0.00 -1.89 -2.17; Al 1.89 0.00 -2.17; Al -1.89 0.00 -2.17; Al 0.00 1.89 -2.17; Al -1.89 0.00 2.17; Al 1.89 0.00 2.17; Al 0.00 1.89 2.17; Al 0.00 -1.89 2.17"}}, "at the Ti vacancy": {"lone vacancy's formation energy, eV": {"r²SCAN": 2.73, "r²SCAN+rVV10": 2.78, "PBEsol": 2.59, "RPBE": 2.4}, "solution energy, with the making of the vacancy, eV": {"from α-rhombohedral B": {"static": {"r²SCAN": 3.57, "r²SCAN+rVV10": 3.57, "PBEsol": 3.32, "RPBE": 3.23}}, "from B₂H₆, leaving H₂": {"static": {"r²SCAN": 3.7, "r²SCAN+rVV10": 3.61, "PBEsol": 3.37, "RPBE": 3.37}, "with zero-point energies": {"r²SCAN": 3.32, "r²SCAN+rVV10": 3.23, "PBEsol": 3.0, "RPBE": 3.01}}}, "binding energy, eV": {"static": {"r²SCAN": 0.09, "r²SCAN+rVV10": 0.13, "PBEsol": 0.22, "RPBE": 0.07}, "with zero-point energies": {"r²SCAN": 0.12, "r²SCAN+rVV10": 0.16, "PBEsol": 0.28, "RPBE": 0.14}}, "agreement": "r²SCAN, r²SCAN+rVV10, PBEsol and RPBE put the static binding energy from 0.07 to 0.22 eV, a spread of 167% of r²SCAN's value.", "note": "The guest is hardly bound, or repelled, at the places tried near that vacancy, and one further off may bind it more.", "log₁₀ of the vacancies per host atom that would trap half of the guests": {"100 °C": {"r²SCAN": -3.0, "r²SCAN+rVV10": -3.6, "PBEsol": -5.1, "RPBE": -3.2}, "400 °C": {"r²SCAN": -2.3, "r²SCAN+rVV10": -2.7, "PBEsol": -3.5, "RPBE": -2.5}, "800 °C": {"r²SCAN": -2.0, "r²SCAN+rVV10": -2.3, "PBEsol": -2.8, "RPBE": -2.2}}, "in r²SCAN": {"form": "The guest is on a site of Al, 0.51 Å from its centre. Site with no atom of its own within 0.7 Å: Ti (3.2 Å from the guest). An atom of Al (2.1 Å from the guest) lies off the sites, or shares one.", "guest's nearest atoms' distances, Å": {"Al": [2.14, 2.65, 2.65, 2.65, 2.65], "Ti": [2.16, 2.53, 2.53]}, "guest's Bader charge, e": -1.82, "guest's Bader volume, Å³": 16.6, "quanta of the guest's vibrations, meV": [14, 32, 78], "relaxation volume, Å³": -3.9, "strain energy of the fixed cell, eV": 0.0, "atoms around the guest (x y z from it, Å)": "Al 1.51 -1.51 0.00; Ti -1.53 1.53 0.00; Ti -1.40 -2.11 0.00; Ti 2.11 1.40 0.00; Al -1.53 -0.34 -2.14; Al 0.34 1.53 -2.14; Al -1.53 -0.34 2.14; Al 0.34 1.53 2.14; Al 0.32 -2.28 -2.26; Al 2.28 -0.32 -2.26; Al 2.28 -0.32 2.26; Al 0.32 -2.28 2.26; Al -3.48 -0.36 0.00; Al 0.36 3.48 0.00"}}}, "run_times": ["a perfect crystal, relaxed in r²SCAN in VASP, 5 runs (1 to 12 atoms): 50 to 917 s each on 32 vCPUs (AMD EPYC, Intel Xeon).", "a perfect crystal, relaxed in PBEsol in VASP, 4 runs (1 to 12 atoms): 27 to 326 s each on 32 vCPUs (AMD EPYC, Intel Xeon).", "a perfect crystal, relaxed in RPBE in VASP, 4 runs (1 to 12 atoms): 27 to 406 s each on 32 vCPUs (AMD EPYC).", "a perfect crystal, relaxed in r²SCAN+rVV10 in VASP, 4 runs (1 to 12 atoms): 52 to 873 s each on 32 vCPUs (AMD EPYC, Intel Xeon).", "a reference gas, relaxed in r²SCAN in VASP, with its vibrations, 2 runs (2 to 8 atoms): 197 to 926 s each on 16 vCPUs (AMD EPYC).", "a reference gas, relaxed in PBEsol in VASP, with its vibrations, 2 runs (2 to 8 atoms): 195 to 347 s each on 16 vCPUs (AMD EPYC).", "a reference gas, relaxed in RPBE in VASP, with its vibrations, 2 runs (2 to 8 atoms): 90 to 338 s each on 16 vCPUs (AMD EPYC).", "a reference gas, relaxed in r²SCAN+rVV10 in VASP, with its vibrations, 2 runs (2 to 8 atoms): 550 to 2,376 s each on 16 vCPUs (AMD EPYC).", "single points in r²SCAN and r²SCAN+rVV10 in VASP, with Bader charges by critic2, and r²SCAN's levels on the fine mesh, 9 runs (107 to 109 atoms): 2,430 to 5,442 s each on 32 vCPUs (AMD EPYC).", "a PBEsol single point in VASP, on the coarse mesh, 9 runs (107 to 109 atoms): 394 to 759 s each on 16 vCPUs (AMD EPYC, Intel Xeon).", "a RPBE single point in VASP, on the coarse mesh, 9 runs (107 to 109 atoms): 467 to 962 s each on 16 vCPUs (AMD EPYC, Intel Xeon).", "a search for forms and paths with the learned potential PET-MAD-S 1.6, which only proposes structures (109 atoms): 678 s on 8 vCPUs (AMD EPYC).", "a search for forms and paths with the learned potential PET-OMat-S 1.0, which only proposes structures (109 atoms): 530 s on 8 vCPUs (AMD EPYC).", "the choice of the next runs, with any further paths from the learned potential PET-MAD-S 1.6, 4 runs: 2 s each on 4 vCPUs (AMD EPYC, Intel Xeon).", "a r²SCAN single point in VASP, to screen a proposed structure, 22 runs (107 to 109 atoms): 339 to 1,543 s each on 16 vCPUs (AMD EPYC, Intel Xeon).", "a r²SCAN relaxation in VASP, with the guest's force constants, 6 runs (108 to 109 atoms): 1,428 to 2,367 s each on 32 vCPUs (AMD EPYC, Intel Xeon).", "a r²SCAN search for a saddle in VASP, with the guest's force constants and a descent to its ends, 2 runs (109 atoms): 4,218 to 5,199 s each on 32 vCPUs (AMD EPYC).", "PBEsol single points in VASP, with and without spin, 4 runs (108 to 109 atoms): 1,159 to 1,993 s each on 16 vCPUs (AMD EPYC, Intel Xeon).", "a search for single sites' forms with the learned potential PET-MAD-S 1.6, which only proposes structures, 2 runs (107 atoms): 213 to 386 s each on 4 vCPUs (AMD EPYC).", "a search for single sites' forms with the learned potential PET-OMat-S 1.0, which only proposes structures, 2 runs (107 atoms): 177 to 222 s each on 4 vCPUs (AMD EPYC).", "a r²SCAN relaxation in VASP, 3 runs (107 atoms): 594 to 617 s each on 32 vCPUs (AMD EPYC, Intel Xeon).", "a search for the guest's forms at a vacancy with the learned potential PET-MAD-S 1.6, which only proposes structures, 4 runs (108 atoms): 234 to 414 s each on 8 vCPUs (AMD EPYC).", "a search for the guest's forms at a vacancy with the learned potential PET-OMat-S 1.0, which only proposes structures, 2 runs (108 atoms): 109 to 259 s each on 8 vCPUs (AMD EPYC, Intel Xeon)."]}